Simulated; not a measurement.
{"material": "F-43m AlAs(110) on Fm-3m PbSe(100)", "family": "junctions of semiconductors and insulators", "design": {"substrate": "PbSe", "film": "AlAs", "fit": 1}, "method": "One abrupt interface between two stoichiometric slabs in vacuum, at 0 K, with the film strained to the substrate. Indices are on the axes of each space group's standard setting. Each crystal was relaxed beforehand in r²SCAN+rVV10 in VASP. The learned potential PET-MAD ranked its faces and endings, and with D3 chose the arrangement, and but for magnetic metals and some other magnets set the film's thinning and inner displacements and each slab's far face, which DFT holds as they are. r²SCAN+rVV10 in our DFT code (PAW, 480 eV, dipole correction) relaxed up to 6 Å on each side of the interface, and the same atoms of each slab alone, for up to three pairs of endings. The values are those of the pair with the highest work of separation less the cost of its two cuts, which is the potential's. Band edges are those of the unstrained bulk crystals in HSE06, plus any spin–orbit shift, lined up by the atoms' potentials in each slab's middle, and followed to the interface along any field there. The spin–orbit shifts of PbSe are HSE06's own, on that build. They're how far the whole zone's edges move, against the mean potential, when the coupling is turned on. The spin–orbit shifts of AlAs are from r²SCAN in VASP.", "check_against_measurements": {"summary": "The valence offsets were compared with published measurements on 103 pairs, whatever face was measured, and the conduction offsets on 40, many of them derived from measured gaps. They were 0.91 and 0.93 eV off (root mean square). Half of the valence offsets were within 0.38 eV, but 19 missed by over 1 eV, and the worst by 3.9 eV. Sorted afterwards, those with a face that is said to be made neutral by a partly filled plane, or with a warning of a field, did no better than predicting no change, and those with a gap of over 6 eV were about 1.2 eV off. The work and the dipole are unchecked. About a fifth of the library was added after this comparison: most of its magnets, ordered alloys and semimetals, every crystal of over 24 atoms, and those with Pr, Nd or a noble gas.", "properties": {"valence offset": {"bar": "missed, with a mean error in a change of 0.92 eV, against a bar of 0.35 and 1.76 for predicting no change", "least_change_taken_as_resolved": "0.95 eV"}, "conduction offset": {"bar": "missed, with a mean error in a change of 0.70 eV, against a bar of 0.35 and 1.42 for predicting no change", "least_change_taken_as_resolved": "0.95 eV"}}}, "known_limit": "Our DFT code often warns that a k-mesh, which is shifted off Γ, lacks the crystal's symmetry. For 107 bulk crystals with that warning, the HSE06 gaps were within 0.1 eV of VASP's. Its effect on the slabs is untested.", "warnings": ["Nothing tests how far the two crystals would react in time, or whether this interface could be grown. Other faces, endings or oxygen contents can give very different values."], "caution": "Some of these results are doubtful; see the notes after them.", "substrate": {"formula": "PbSe", "space_group": "Fm-3m", "lattice_lengths_A": [6.145, 6.145, 6.145], "face": "(100)", "cells_in_the_ending": 1, "outer_planes_before_relaxing": "PbSe, PbSe at 3.1 Å", "on_the_relaxed_bare_face": "each element's outermost atom lies at a depth of 0.0 Å for Se and 0.1 Å for Pb", "hse06_gap_eV": 0.15, "r2scan_rvv10_gap_without_spin_orbit_coupling_eV": 0.57, "spin_orbit_coupling_included": true, "bare_ionisation_energy_eV": 4.52, "bare_electron_affinity_eV": 4.37}, "film": {"formula": "AlAs", "space_group": "F-43m", "lattice_lengths_A": [5.667, 5.667, 5.667], "face": "(110)", "cells_in_the_ending": 1, "outer_planes_before_relaxing": "AlAs, AlAs at 2.0 Å", "on_the_relaxed_bare_face": "each element's outermost atom lies at a depth of 0.0 Å for As and 0.7 Å for Al", "note": "The lattice lengths are the unstrained crystal's, and the bare levels the strained film's.", "hse06_gap_eV": 1.98, "r2scan_rvv10_gap_without_spin_orbit_coupling_eV": 1.76, "spin_orbit_coupling_included": true, "bare_ionisation_energy_eV": 5.75, "bare_electron_affinity_eV": 3.77}, "fit": "5 cells of AlAs(110) on 6 of PbSe(100), with [1-11] along [01-3], in 113.3 Å² and 186 atoms; the film is strained by +2.9% and −3.0% in the plane and −0.5% along its normal", "values": {"valence_offset_eV": -0.09, "conduction_offset_eV": 1.73, "work_of_separation_J_per_m2": 0.48, "shortest_distance_across_A": 2.42, "interface_dipole_eV": 1.14, "alignment": "between types I and II, as the two valence edges are nearly level"}, "standard_errors": {}, "definitions": {"valence_offset_eV": "The film's valence edge less the substrate's.", "conduction_offset_eV": "The film's conduction edge less the substrate's.", "work_of_separation_J_per_m2": "The energy to part the interface into two relaxed slabs, with the film still strained.", "shortest_distance_across_A": "The shortest distance between an atom of the substrate and one of the film.", "interface_dipole_eV": "How far joining raises the film's levels against the substrate's, from where a common vacuum level puts them."}, "search": ["the learned potential PET-MAD, with D3's dispersion, relaxed 32 placings, and has a work of separation of 0.50 J/m² for this one", "PbSe ends, before relaxing and in one cell of its face, in PbSe, PbSe at 3.1 Å", "AlAs ends, before relaxing and in one cell of its face, in AlAs, AlAs at 2.0 Å"], "other_endings": [], "bonding": "shortest distance across 2.42 Å (Al–Se, the film's atom first); contacts within 1.17 times their covalent radii and 0.7 Å of both atoms' shortest: Al–Se 3.5 per nm² at 2.42–2.54 Å, As–Pb 3.5 per nm² at 2.81–2.94 Å", "structure": {"cell_A": [[4.345, 8.69, 0.0], [-8.69, 8.69, 0.0], [0.0, 0.0, 56.0]], "symbols": "Pb Se Pb Se Pb Se Pb Se Pb Se Pb Se Pb Se Pb Se Pb Se Pb Se Pb Se Pb Se Pb Se Pb Se Pb Se Pb Se Pb Se Pb Se Pb Se Pb Se Pb Se Pb Se Pb Se Pb Se Pb Se Pb Se Pb Se Pb Se Pb Se Pb Se Pb Se Pb Se Pb Se Pb Se Pb Se Pb Se Pb Se Pb Se Pb Se Pb Se Pb Se Pb Se Pb Se Pb Se Pb Se Pb Se Pb Se Pb Se Al As Al As Al As Al As Al As Al As Al As Al As Al As Al As Al As Al As Al As Al As Al As Al As Al As Al As Al As Al As Al As Al As Al As Al As Al As Al As Al As Al As Al As Al As Al As Al As Al As Al As Al As Al As Al As Al As Al As Al As Al As Al As Al As Al As Al As", "substrate_atoms": 96, "positions_from_the_learned_potential_A": [[-2.18, 6.52, 7.6], [-0.0, 13.03, 7.58], [-0.0, 13.04, 10.48], [-2.18, 6.51, 10.49], [-2.17, 6.52, 13.69], [-4.35, 4.35, 13.69], [-4.35, 4.35, 16.76], [-2.17, 6.52, 16.76], [-2.17, 6.52, 19.84], [-4.35, 4.35, 19.84], [-4.35, 4.35, 22.91], [-2.17, 6.52, 22.91], [-2.27, 6.47, 25.87], [-4.34, 4.38, 25.93], [-0.86, 12.67, 29.5], [-3.82, 6.76, 30.14], [-2.18, 10.86, 7.6], [-4.35, 8.68, 7.58], [-4.35, 8.69, 10.48], [-2.18, 10.86, 10.49], [-2.17, 10.86, 13.69], [-4.35, 8.69, 13.69], [-4.35, 8.69, 16.76], [-2.17, 10.86, 16.76], [-2.17, 10.86, 19.84], [-4.35, 8.69, 19.84], [-4.35, 8.69, 22.91], [-2.17, 10.86, 22.91], [-2.24, 10.75, 26.04], [-4.35, 8.66, 25.86], [-4.87, 9.27, 29.76], [-2.37, 10.3, 28.89], [-2.18, 15.21, 7.6], [-4.35, 13.03, 7.58], [-4.35, 13.04, 10.48], [-2.18, 15.2, 10.49], [-6.52, 6.52, 13.69], [-4.35, 13.04, 13.69], [-4.35, 13.04, 16.76], [-6.52, 6.52, 16.76], [-6.52, 6.52, 19.84], [-4.35, 13.04, 19.84], [-4.35, 13.04, 22.91], [-6.52, 6.52, 22.91], [-6.48, 6.48, 25.84], [-4.26, 13.06, 25.88], [-5.15, 12.78, 28.8], [-3.19, 14.12, 30.26], [-6.52, 10.86, 7.6], [-4.35, 17.37, 7.58], [4.34, 8.69, 10.48], [-6.52, 10.86, 10.49], [-6.52, 10.86, 13.69], [0.0, 0.0, 13.69], [0.0, 0.0, 16.76], [-6.52, 10.86, 16.76], [-6.52, 10.86, 19.84], [0.0, 0.0, 19.84], [0.0, 0.0, 22.91], [-6.52, 10.86, 22.91], [-6.6, 10.85, 25.82], [0.03, 0.08, 25.91], [-4.26, 17.27, 29.38], [1.15, 3.1, 30.21], [2.17, 6.52, 7.6], [-0.0, 4.34, 7.58], [-0.0, 4.34, 10.48], [2.17, 6.51, 10.49], [2.17, 6.52, 13.69], [0.0, 4.35, 13.69], [0.0, 4.35, 16.76], [2.17, 6.52, 16.76], [2.17, 6.52, 19.84], [0.0, 4.35, 19.84], [0.0, 4.35, 22.91], [2.17, 6.52, 22.91], [2.18, 6.55, 25.98], [0.02, 4.33, 25.93], [-1.32, 4.27, 29.81], [2.37, 6.61, 28.77], [2.17, 10.86, 7.6], [-0.0, 8.68, 7.58], [-0.0, 8.69, 10.48], [2.17, 10.86, 10.49], [-2.17, 2.17, 13.69], [0.0, 8.69, 13.69], [0.0, 8.69, 16.76], [-2.17, 2.17, 16.76], [-2.17, 2.17, 19.84], [0.0, 8.69, 19.84], [0.0, 8.69, 22.91], [-2.17, 2.17, 22.91], [-2.13, 2.2, 25.86], [0.06, 8.7, 26.19], [-0.12, 8.38, 29.16], [2.02, 10.17, 30.15], [-4.05, 5.4, 47.72], [-7.86, 8.66, 48.42], [-7.3, 7.54, 46.31], [-4.89, 7.08, 46.2], [-4.24, 5.77, 44.21], [-7.92, 8.78, 44.24], [-7.29, 7.52, 42.23], [-4.89, 7.07, 42.23], [-4.25, 5.78, 40.24], [-7.93, 8.81, 40.24], [-7.29, 7.52, 38.24], [-4.89, 7.07, 38.24], [-4.26, 5.8, 36.23], [-7.91, 8.79, 36.24], [-7.32, 7.5, 34.21], [-4.9, 7.13, 34.24], [-4.11, 5.81, 32.35], [-7.97, 8.78, 32.24], [-6.66, 10.61, 47.72], [-1.78, 5.19, 48.42], [-1.21, 4.06, 46.31], [1.19, 3.6, 46.2], [-6.85, 10.98, 44.21], [-1.83, 5.31, 44.24], [-1.21, 4.04, 42.23], [1.19, 3.59, 42.23], [-6.85, 11.0, 40.24], [-1.85, 5.33, 40.24], [-1.21, 4.04, 38.24], [1.19, 3.59, 38.24], [-6.83, 10.97, 36.28], [-1.86, 5.34, 36.27], [-1.15, 3.94, 34.39], [1.22, 3.6, 34.34], [-6.93, 10.96, 32.39], [-1.77, 5.18, 32.43], [-0.58, 7.13, 47.72], [-4.38, 10.4, 48.42], [-3.82, 9.28, 46.31], [-1.42, 8.82, 46.2], [-0.76, 7.51, 44.21], [-4.44, 10.52, 44.24], [-3.81, 9.26, 42.23], [-1.41, 8.81, 42.23], [-0.77, 7.52, 40.24], [-4.45, 10.54, 40.24], [-3.81, 9.26, 38.24], [-1.41, 8.81, 38.24], [-0.78, 7.53, 36.27], [-4.43, 10.55, 36.25], [-3.86, 9.31, 34.2], [-1.45, 8.85, 34.27], [-0.5, 7.16, 32.84], [-4.51, 10.62, 32.22], [-3.18, 12.35, 47.72], [1.7, 6.93, 48.42], [2.26, 5.8, 46.31], [-4.03, 14.03, 46.2], [-3.37, 12.72, 44.21], [1.64, 7.04, 44.24], [2.27, 5.78, 42.23], [-4.02, 14.02, 42.23], [-3.38, 12.73, 40.24], [1.63, 7.07, 40.24], [2.27, 5.78, 38.24], [-4.02, 14.02, 38.24], [-3.38, 12.74, 36.24], [1.62, 7.05, 36.26], [2.25, 5.82, 34.23], [-4.05, 14.01, 34.25], [-3.26, 12.75, 32.3], [1.71, 6.92, 32.11], [2.9, 8.87, 47.72], [-0.91, 12.14, 48.42], [-0.34, 11.01, 46.31], [2.06, 10.55, 46.2], [2.71, 9.25, 44.21], [-0.96, 12.26, 44.24], [-0.34, 11.0, 42.23], [2.06, 10.54, 42.23], [2.7, 9.26, 40.24], [-0.98, 12.28, 40.24], [-0.34, 11.0, 38.24], [2.06, 10.54, 38.24], [2.72, 9.22, 36.29], [-0.98, 12.29, 36.24], [-0.29, 11.01, 34.25], [2.07, 10.49, 34.32], [2.67, 9.14, 32.38], [-0.89, 12.32, 32.31]], "relaxed_positions_A": [[-2.18, 6.52, 7.6], [-0.0, 13.03, 7.58], [-0.0, 13.04, 10.48], [-2.18, 6.51, 10.49], [-2.17, 6.52, 13.69], [-4.35, 4.35, 13.69], [-4.35, 4.35, 16.76], [-2.17, 6.52, 16.76], [-2.17, 6.52, 19.84], [-4.35, 4.35, 19.84], [-4.35, 4.35, 22.91], [-2.17, 6.52, 22.91], [-2.27, 6.46, 25.87], [-4.33, 4.37, 25.94], [-0.84, 12.64, 29.46], [-3.81, 6.74, 30.1], [-2.18, 10.86, 7.6], [-4.35, 8.68, 7.58], [-4.35, 8.69, 10.48], [-2.18, 10.86, 10.49], [-2.17, 10.86, 13.69], [-4.35, 8.69, 13.69], [-4.35, 8.69, 16.76], [-2.17, 10.86, 16.76], [-2.17, 10.86, 19.84], [-4.35, 8.69, 19.84], [-4.35, 8.69, 22.91], [-2.17, 10.86, 22.91], [-2.25, 10.75, 26.05], [-4.37, 8.67, 25.89], [-4.9, 9.26, 29.74], [-2.38, 10.27, 28.91], [-2.18, 15.21, 7.6], [-4.35, 13.03, 7.58], [-4.35, 13.04, 10.48], [-2.18, 15.2, 10.49], [-6.52, 6.52, 13.69], [-4.35, 13.04, 13.69], [-4.35, 13.04, 16.76], [-6.52, 6.52, 16.76], [-6.52, 6.52, 19.84], [-4.35, 13.04, 19.84], [-4.35, 13.04, 22.91], [-6.52, 6.52, 22.91], [-6.49, 6.49, 25.85], [-4.26, 13.06, 25.88], [-5.13, 12.78, 28.78], [-3.17, 14.14, 30.24], [-6.52, 10.86, 7.6], [-4.35, 17.37, 7.58], [4.34, 8.69, 10.48], [-6.52, 10.86, 10.49], [-6.52, 10.86, 13.69], [0.0, 0.0, 13.69], [0.0, 0.0, 16.76], [-6.52, 10.86, 16.76], [-6.52, 10.86, 19.84], [0.0, 0.0, 19.84], [0.0, 0.0, 22.91], [-6.52, 10.86, 22.91], [-6.58, 10.84, 25.84], [0.04, 0.06, 25.91], [-4.22, 17.25, 29.35], [1.12, 3.03, 30.13], [2.17, 6.52, 7.6], [-0.0, 4.34, 7.58], [-0.0, 4.34, 10.48], [2.17, 6.51, 10.49], [2.17, 6.52, 13.69], [0.0, 4.35, 13.69], [0.0, 4.35, 16.76], [2.17, 6.52, 16.76], [2.17, 6.52, 19.84], [0.0, 4.35, 19.84], [0.0, 4.35, 22.91], [2.17, 6.52, 22.91], [2.17, 6.54, 25.98], [0.01, 4.35, 25.95], [-1.32, 4.27, 29.78], [2.34, 6.6, 28.8], [2.17, 10.86, 7.6], [-0.0, 8.68, 7.58], [-0.0, 8.69, 10.48], [2.17, 10.86, 10.49], [-2.17, 2.17, 13.69], [0.0, 8.69, 13.69], [0.0, 8.69, 16.76], [-2.17, 2.17, 16.76], [-2.17, 2.17, 19.84], [0.0, 8.69, 19.84], [0.0, 8.69, 22.91], [-2.17, 2.17, 22.91], [-2.13, 2.21, 25.87], [0.07, 8.7, 26.2], [-0.1, 8.35, 29.13], [2.02, 10.17, 30.11], [-4.05, 5.4, 47.72], [-7.86, 8.67, 48.41], [-7.3, 7.54, 46.31], [-4.9, 7.08, 46.19], [-4.24, 5.77, 44.2], [-7.92, 8.78, 44.24], [-7.29, 7.52, 42.23], [-4.89, 7.07, 42.23], [-4.25, 5.78, 40.23], [-7.93, 8.81, 40.23], [-7.29, 7.52, 38.24], [-4.89, 7.07, 38.24], [-4.27, 5.81, 36.22], [-7.92, 8.79, 36.23], [-7.33, 7.5, 34.19], [-4.91, 7.13, 34.22], [-4.12, 5.82, 32.32], [-7.97, 8.77, 32.22], [-6.66, 10.61, 47.72], [-1.78, 5.19, 48.41], [-1.22, 4.06, 46.31], [1.19, 3.6, 46.19], [-6.85, 10.99, 44.2], [-1.84, 5.31, 44.24], [-1.21, 4.05, 42.23], [1.19, 3.59, 42.23], [-6.86, 11.0, 40.23], [-1.85, 5.33, 40.23], [-1.21, 4.05, 38.24], [1.19, 3.59, 38.24], [-6.83, 10.98, 36.27], [-1.87, 5.34, 36.26], [-1.16, 3.94, 34.38], [1.22, 3.6, 34.31], [-6.94, 10.96, 32.34], [-1.77, 5.18, 32.41], [-0.58, 7.14, 47.72], [-4.39, 10.41, 48.41], [-3.82, 9.28, 46.31], [-1.42, 8.82, 46.19], [-0.77, 7.51, 44.2], [-4.44, 10.52, 44.24], [-3.82, 9.26, 42.23], [-1.42, 8.81, 42.23], [-0.77, 7.52, 40.23], [-4.46, 10.55, 40.23], [-3.82, 9.26, 38.24], [-1.42, 8.81, 38.24], [-0.78, 7.53, 36.26], [-4.44, 10.55, 36.24], [-3.87, 9.32, 34.18], [-1.46, 8.86, 34.25], [-0.51, 7.18, 32.81], [-4.51, 10.63, 32.2], [-3.18, 12.35, 47.72], [1.7, 6.93, 48.41], [2.26, 5.8, 46.31], [-4.03, 14.03, 46.19], [-3.37, 12.72, 44.2], [1.64, 7.05, 44.24], [2.27, 5.78, 42.23], [-4.02, 14.02, 42.23], [-3.38, 12.74, 40.23], [1.63, 7.07, 40.23], [2.27, 5.78, 38.24], [-4.02, 14.02, 38.24], [-3.39, 12.75, 36.23], [1.62, 7.05, 36.25], [2.25, 5.82, 34.22], [-4.05, 14.01, 34.23], [-3.26, 12.76, 32.27], [1.7, 6.93, 32.1], [2.9, 8.87, 47.72], [-0.91, 12.14, 48.41], [-0.35, 11.02, 46.31], [2.06, 10.56, 46.19], [2.71, 9.25, 44.2], [-0.97, 12.26, 44.24], [-0.34, 11.0, 42.23], [2.06, 10.55, 42.23], [2.7, 9.26, 40.23], [-0.98, 12.28, 40.23], [-0.34, 11.0, 38.24], [2.06, 10.55, 38.24], [2.72, 9.22, 36.28], [-0.98, 12.29, 36.23], [-0.29, 11.01, 34.25], [2.06, 10.49, 34.3], [2.65, 9.15, 32.35], [-0.88, 12.32, 32.29]], "largest_force_eV_per_A": 0.033}, "notes_on_the_results": {"warnings": ["Spin–orbit coupling may close or invert PbSe's gap, so its edges may be out by a few tenths of an eV.", "The joined cell has rearranged, moving an atom of Se in PbSe by 2.0 Å, and another search could end elsewhere.", "The comparison with measurements had no search of the whole zone, and took every spin–orbit shift from r²SCAN, so it doesn't test how the edges of PbSe are found here."]}, "run_times": ["structure search with the learned potential PET-MAD and D3 (186 atoms): 279 s on 16 vCPUs (AMD EPYC).", "r²SCAN+rVV10 potentials and edges of a bulk crystal in our DFT code, 2 runs (2 atoms): 4 s each on 16 vCPUs (AMD EPYC).", "HSE06 band edges of a bulk crystal in our DFT code, 2 runs (2 atoms): 6 s each on 16 vCPUs (AMD EPYC).", "r²SCAN+rVV10 relaxation of a slab in our DFT code, 3 runs (90 to 186 atoms): 73 to 367 s each on 16 vCPUs (AMD EPYC).", "r²SCAN+rVV10 single point of a slab in our DFT code, 3 runs (90 to 186 atoms): 29 to 275 s each on 16 vCPUs (AMD EPYC, Intel Xeon).", "HSE06 band edges of PbSe, at listed points and over the zone, in our DFT code (2 atoms): 9 s on 16 vCPUs (Intel Xeon).", "HSE06 band edges of PbSe over the zone, without and with spin–orbit coupling, each started from r²SCAN, in our DFT code (2 atoms): 41 s on 16 vCPUs (Intel Xeon).", "HSE06 band edges of AlAs, at listed points and over the zone, in our DFT code (2 atoms): 8 s on 16 vCPUs (AMD EPYC)."]}